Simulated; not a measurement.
{"property": "nucleation of a metal on a surface: a small cluster, flat against heaped", "metal": "Zn", "atoms": 4, "substrate": "hydroxylated monoclinic HfO₂(-111), with 2.3 terminal OH and 2.3 bridging OH per nm²", "series": ["Zn clusters on hydroxylated monoclinic HfO₂(-111), with 2.3 terminal OH and 2.3 bridging OH per nm², by the number of atoms", "Clusters of 4 atoms on hydroxylated monoclinic HfO₂(-111), with 2.3 terminal OH and 2.3 bridging OH per nm², by the metal", "Clusters of 4 Zn atoms, by the substrate"], "slab": "The slab was cut from the bulk crystal, with 3 trilayers, of which the lowest is held. Water was split on it, at places that were sought with the learned potential PET-MAD and ranked in r²SCAN+rVV10. Its back has the same ending, which is held too. Its cell has 126 atoms. A terminal OH can lean over to bridge two Hf at almost no change of energy, so an adsorbate can move it. On the like face of ZrO₂ every OH is bridging.", "method": "Plane-wave PAW DFT, with a dipole correction, a 2×2 k-mesh and 0.03 eV of Gaussian smearing, from which the energies are extrapolated to none. r²SCAN+rVV10 (cutoff 570 eV) chose the structures. PBEsol (510 eV) and rev-vdW-DF2 (510 eV) relaxed those again wherever they give a value, with no wider search. All are on r²SCAN+rVV10's lattice. HSE06+D3(BJ) (510 eV) gives single points on r²SCAN+rVV10's structures. In the DFT code each final energy had a search for lower electronic states with collinear spins, which doesn't try every magnetic order. There is no spin–orbit, zero-point or thermal term, and no vibrations were calculated. The free atom is in each method's lowest state, which needn't be the real atom's.", "search": "The learned potentials PET-MAD-S v1.6.0 and PET-OMat-S v1.0.0 (with D3) and a third one relaxed 450 random, grown and altered starts, and any that split or came within 4.3 Å of its periodic image was dropped. r²SCAN+rVV10 at 450 eV on a 1×1 k-mesh shifted off Γ began to relax 20 of their low structures, and went on with 8, of which 3 had the full settings. A potential also chose some of the relaxations' steps, but every structure here ends on DFT's own forces (at most 0.06 eV/Å, or 0.08 in the other relaxed methods).", "definitions": "A cluster is heaped if an atom sits on top of others, or stands over 1.2 Å above one and clearly further from the slab, so an upright one counts. Any other is called flat, and can be tilted, puckered or even three-dimensional. Either may be a saddle. One under which a bond of the slab has parted counts apart, as reacted. Reactions, alloying and defects weren't searched for. But for their difference, the energies are of the lower of flat and heaped, and a positive binding is a gain.", "known_errors": "This method missed our own marks against measurements. In r²SCAN+rVV10, dimers' binding on metals had a median error of 47% (0.09 eV; always guessing the measured median gives 34%), too strong in 6 of 14, with the right sign in 10 of 11 changes over 0.1 eV. Lone atoms' binding, nearly all on metals, had a median error of 26% (0.53 eV; always guessing the measured median gives 15%), too strong in 21 of 26, with the right sign in 48 of 62 changes over 0.1 eV. Whether the flat cluster of six is the lower gave the observed wetting in 50 of 59 pairs, and wrongly said 'wets' in 9 and 'does not wet' in 0, while guessing that metals alone are wetted gets 50. No nitride, silica or passivated face was among these. A search of twice the effort from another seed, on 25 random pairs of this sort, ended over 0.1 eV lower for 8 of 129 structures and as much higher for 1 (by at most 1.2 eV, or 11% of that one's binding against free atoms). It found 6 forms that the first hadn't, and missed 3. With a denser mesh (and a metal one layer thicker) or a wider sheet, the binding per atom of 12 clusters of four against free atoms moved by at most 0.09 eV (2%). Heaped less flat moved by at most 0.11 eV (10% of its mean size), but for one case whose new search missed the lowest heap, by 2.0 eV.", "energies_eV": {"heaped less flat, for the whole cluster (positive if flat is lower)": {"r²SCAN+rVV10": -0.14, "PBEsol": -0.36, "rev-vdW-DF2": -0.1, "HSE06+D3(BJ)": -0.17}, "binding per atom, against lone adatoms": {"r²SCAN+rVV10": 0.2, "PBEsol": 0.26, "rev-vdW-DF2": 0.07, "HSE06+D3(BJ)": 0.14}, "binding of the last atom, against a lone adatom": {"r²SCAN+rVV10": 0.56, "PBEsol": 0.72, "rev-vdW-DF2": 0.28}, "energy per atom over the bulk metal": {"r²SCAN+rVV10": 1.01, "PBEsol": 1.0, "rev-vdW-DF2": 0.75}, "binding per atom, against free atoms": {"r²SCAN+rVV10": 0.67, "PBEsol": 0.58, "rev-vdW-DF2": 0.36, "HSE06+D3(BJ)": 0.56}, "binding against two clusters, of 2 and 2 atoms": {"r²SCAN+rVV10": 0.61, "PBEsol": 0.8, "rev-vdW-DF2": 0.28, "HSE06+D3(BJ)": 0.5}}, "agreement_on_the_sign": {"heaped less flat, for the whole cluster (positive if flat is lower)": "all 4 methods agree", "binding per atom, against lone adatoms": "all 4 methods agree"}, "structures_in_r²SCAN+rVV10": {"surface_cell_ang": [[11.87, 0.0], [-4.94, 11.03]], "flat": {"shape": "planar", "raised_atoms": 0, "distances_between_neighbours_ang": [2.54, 2.55, 2.56], "each_atom's_nearest_in_the_slab_ang": ["O 2.43", "O 2.40, H 2.69", "O 2.16", "O 2.10"], "heights_over_the_clean_slab's_highest_atom_but_H_ang": [0.97, 1.27, 0.82, 0.88], "largest_move_of_a_slab_atom_but_H_ang": 0.3, "bader_charge_e": 0.34, "atoms'_Hirshfeld_moments_muB": [0.0, 0.0, 0.0, 0.0], "moment_of_the_cell_muB": 0.0, "highest_filled_and_lowest_empty_level_on_the_mesh_from_the_vacuum_eV": [-4.21, -2.7], "binding_within_the_cluster_lifted_off_and_frozen_eV": 0.35, "binding_of_that_frozen_cluster_to_the_slab_eV": 2.21, "distance_to_its_periodic_image_ang": 6.6, "atoms_from_its_middle_ang": ["Zn 1.08 -0.15 -0.01", "Zn -1.38 0.42 0.28", "Zn -2.82 -1.64 -0.17", "Zn 3.13 1.37 -0.11"], "nearest_slab_atoms_ang": ["O 4.95 0.66 -0.88", "O -1.29 -2.97 -0.90", "O -1.97 1.80 -1.58", "O 0.83 0.81 -2.23", "H -1.44 2.61 -1.27", "H -0.45 -2.89 -0.43", "H 5.77 0.63 -0.37", "O -2.14 -0.78 -2.78", "Hf 1.94 -1.11 -2.59", "O 3.22 0.50 -2.86", "Hf -4.18 -1.36 -2.83", "H 4.17 -1.31 -1.08", "Hf 2.10 2.35 -2.86", "O -3.03 -3.17 -2.90", "O 4.13 2.89 -2.77"]}, "heaped": {"shape": "three-dimensional", "raised_atoms": 1, "distances_between_neighbours_ang": [2.49, 2.51, 2.56, 2.58, 2.62, 2.66], "each_atom's_nearest_in_the_slab_ang": ["O 4.31", "O 3.00, Hf 3.12, H 3.21", "O 2.00", "H 2.74"], "heights_over_the_clean_slab's_highest_atom_but_H_ang": [3.38, 1.37, 1.08, 1.74], "largest_move_of_a_slab_atom_but_H_ang": 0.25, "bader_charge_e": 0.14, "atoms'_Hirshfeld_moments_muB": [0.0, 0.0, 0.0, 0.0], "moment_of_the_cell_muB": 0.0, "highest_filled_and_lowest_empty_level_on_the_mesh_from_the_vacuum_eV": [-5.08, -2.98], "binding_within_the_cluster_lifted_off_and_frozen_eV": 1.42, "binding_of_that_frozen_cluster_to_the_slab_eV": 1.28, "distance_to_its_periodic_image_ang": 9.6, "atoms_from_its_middle_ang": ["Zn 0.34 -0.25 1.49", "Zn -0.79 -1.23 -0.52", "Zn 1.39 0.27 -0.81", "Zn -0.95 1.22 -0.16"], "nearest_slab_atoms_ang": ["O 3.12 0.04 -1.79", "H 3.96 0.02 -1.32", "H 2.29 -1.97 -1.98", "H -1.86 3.53 -1.32", "O 1.32 -0.10 -3.73", "O -1.07 0.19 -3.14", "Hf 0.03 -1.70 -3.50", "H -3.38 1.95 -2.12", "H -2.50 -3.83 -1.31", "O 1.77 -2.56 -2.53", "O -2.63 3.56 -1.90"]}}, "states_in_HSE06+D3(BJ)": {"flat": {"moment_of_the_cell_muB": 0.0, "highest_filled_and_lowest_empty_level_on_the_mesh_from_the_vacuum_eV": [-4.16, -2.36]}, "heaped": {"moment_of_the_cell_muB": 0.0, "highest_filled_and_lowest_empty_level_on_the_mesh_from_the_vacuum_eV": [-5.12, -2.66]}, "clean slab": {"band_edges_from_the_vacuum_on_a_2x2_mesh_through_Gamma_eV": [-7.74, -1.76]}, "D3's_part_of_heaped_less_flat_which_can_jump_with_coordination_eV": 0.33}, "lone_adatom": {"binding_against_the_free_atom_eV": {"r²SCAN+rVV10": 0.47, "PBEsol": 0.32, "rev-vdW-DF2": 0.29, "HSE06+D3(BJ)": 0.42}, "in_r²SCAN+rVV10": {"each_atom's_nearest_in_the_slab_ang": ["O 2.28"], "heights_over_the_clean_slab's_highest_atom_but_H_ang": [0.89], "largest_move_of_a_slab_atom_but_H_ang": 0.2, "bader_charge_e": 0.09, "atoms'_Hirshfeld_moments_muB": [0.0], "moment_of_the_cell_muB": 0.0, "highest_filled_and_lowest_empty_level_on_the_mesh_from_the_vacuum_eV": [-5.34, -2.2]}}, "free_atom's_unpaired_electrons": {"r²SCAN+rVV10": 0.0, "PBEsol": 0.0, "rev-vdW-DF2": 0.0, "HSE06+D3(BJ)": 0.0}, "bulk_metal_cohesive_energy_eV": {"r²SCAN+rVV10": 1.69, "PBEsol": 1.58, "rev-vdW-DF2": 1.1}, "clean_slab_in_r²SCAN+rVV10": {"band_edges_from_the_vacuum_on_a_2x2_mesh_through_Gamma_eV": [-7.01, -2.15]}, "other_runs": "Those of the lone adatom, the clean slab and the other references are in this pair's record of two atoms, and each smaller cluster's in its own.", "run_times": ["relaxations with a learned potential, and not DFT, 5 runs (130 atoms): 1 to 27 s each on one shared H100.", "search for a cluster's structures on the learned potential PET-MAD-S v1.6.0 (130 atoms): 1,399 s on 8 vCPUs (AMD EPYC).", "search for a cluster's structures on the learned potential PET-OMat-S v1.0.0 (130 atoms): 1,043 s on 8 vCPUs (AMD EPYC).", "r²SCAN+rVV10 points of a first look at a cluster, in the DFT code, 8 runs (130 atoms): 13 to 27 s each on one H100.", "r²SCAN+rVV10 points of a first look at a cluster (first steps chosen on PET-MAD-S v1.6.0, corrected to them), in the DFT code, 7 runs (130 atoms): 23 to 27 s each on one H100.", "r²SCAN+rVV10 points of a first look at a cluster (first steps chosen on PET-OMat-S v1.0.0, corrected to them), in the DFT code, 5 runs (130 atoms): 22 to 27 s each on one H100.", "r²SCAN+rVV10 points that relax a cluster (first steps chosen on PET-MAD-S v1.6.0, corrected to them), in the DFT code, 2 runs (130 atoms): 23 to 88 s each on one H100.", "r²SCAN+rVV10 points that relax a cluster, in the DFT code, 3 runs (130 atoms): 15 to 16 s each on one H100.", "r²SCAN+rVV10 points that relax a cluster (first steps chosen on PET-OMat-S v1.0.0, corrected to them), in the DFT code, 3 runs (130 atoms): 29 to 44 s each on one H100.", "r²SCAN+rVV10 points that relax a cluster, with the search for lower states, in the DFT code (130 atoms): 52 s on one H100.", "r²SCAN+rVV10 points that relax a cluster, with the search for lower states (first steps chosen on PET-MAD-S v1.6.0, corrected to them), in the DFT code (130 atoms): 49 s on one H100.", "r²SCAN+rVV10 points that relax a cluster, with the search for lower states (first steps chosen on PET-OMat-S v1.0.0, corrected to them), in the DFT code (130 atoms): 48 s on one H100.", "PBEsol points that relax a cluster, with the search for lower states, in the DFT code (130 atoms): 28 s on one H100.", "rev-vdW-DF2 points that relax a cluster, with the search for lower states, in the DFT code (130 atoms): 34 s on one H100.", "HSE06+D3(BJ) single point of a cluster on its slab, with the search for lower states, in the DFT code, 2 runs (130 atoms): 100 to 104 s each on one H100.", "r²SCAN+rVV10 single points of a cluster lifted off its slab, with the search for lower states, in the DFT code, 2 runs (4 atoms): 11 to 15 s each on one H100.", "PBEsol points that relax a cluster, with the search for lower states (first steps chosen on PET-MAD-S v1.6.0, corrected to them), in the DFT code (130 atoms): 33 s on one H100.", "rev-vdW-DF2 points that relax a cluster, with the search for lower states (first steps chosen on PET-MAD-S v1.6.0, corrected to them), in the DFT code (130 atoms): 40 s on one H100."]}